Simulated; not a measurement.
{"series": "Local modes of v_Al–H_i(-1) across hosts", "what_changes": "the host", "about": "These values are gathered from the members' own records, and the series may have further members that aren't given here. A pair of members is compared in the methods that have both. The methods disagree on it if two put it in opposite orders, each by more than any stated margin, and it's otherwise too close to tell if one is within that margin. Signs are counted likewise. A percentage is null where the mean size is within the margin. Agreement between methods doesn't show that they're right.", "quantities": [{"quantity": "the harmonic wavenumber of the highest local vibrational mode of the defect's light atoms and their neighbours, in cm⁻¹", "methods_and_checks": ["Plane-wave PAW DFT in VASP, by finite displacements, in cells of 64 to 224 sites. Each method relaxes the defect itself, on one fixed lattice. A mode counts as local only outside the host's phonon bands, so a defect with none may still vibrate faster than one whose mode lies in a gap between them. Another method's value is for the mode that is highest in r²SCAN, though it may not be that method's own highest. It's r²SCAN's value times their ratio, which may be from a smaller cell or fewer k-points. A small v is a vacancy. For modes of H, r²SCAN passed a check against 43 measured lines, mostly stretches, in Si, Ge, III–V and II–VI compounds and oxides. Taking the anharmonic fundamental where one is given, it was 3.3% off on average and 12% at worst, and its changes between defects in one host were 15% off, with the right sign in all 61 that were over 3%. Ten of those stretches have only a harmonic value, which was 5% too high on average. With the same anharmonic shifts, HSE06 was about 4% off (mostly too high), PBEsol 6% (mostly too low) and RPBE 3%."], "members": [{"member": "wurtzite AlN", "note": "In r²SCAN it lies 264% above the host's phonon bands. The light atom with the largest share is H (94%), which is nearest to N at 1.03 Å.", "r²SCAN": 3272.0, "HSE06": 3311.0}, {"member": "θ-Al₂O₃", "note": "In r²SCAN it lies 280% above the host's phonon bands. The light atom with the largest share is H (94%), which is nearest to O at 0.97 Å.", "r²SCAN": 3633.0, "HSE06": 3693.0, "PBEsol": 3451.0, "RPBE": 3556.0}], "agreement": {"margin": 10.0, "all methods": {"on_each_member's_sign": {"agree": 2, "disagree": 0}, "on_each_pair's_order": {"agree": 1, "disagree": 0}}, "HSE06 against r²SCAN": {"on_each_member's_sign": {"agree": 2, "disagree": 0}, "on_each_pair's_order": {"agree": 1, "disagree": 0}, "mean_difference": 49.5, "mean_absolute_difference_as_percent_of_the_mean_size": 1.4, "mean_absolute_difference_in_changes_between_members_as_percent_of_their_mean_size": 5.8}}}]}